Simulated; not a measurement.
{"material": "amorphous Si₅₄Y₃₄Al₁₂ oxynitride with 27% N", "family": "silicate, aluminate and oxynitride glasses", "design": {"Al": 12, "Mg": 0, "Sr": 0, "La": 0, "Y": 34, "Sc": 0, "Ta": 0, "Ti": 0, "nitrogen": 27}, "nominal_atomic_percent": {"Si": 21.1, "Y": 13.28, "Al": 4.69, "O": 44.48, "N": 16.45}, "method": "One small cell of this glass, which a learned potential quenched from the melt. r²SCAN in the DFT code relaxed the atoms without spin, in a cell whose volume the potential had set, and HSE06 was run on the result. A gap lies between a cell's highest filled and lowest empty levels at Γ, so tail and defect states count. The formation energy is from the elements' crystals and O₂ and N₂ molecules, with no correction. The quench is many orders of magnitude faster than any real melt's, and the glass has no hydrogen or pores, so a deposited film may be denser or lighter. This composition may crystallise, unmix or lose nitrogen when it is really melted.", "check_against_measurements": "None of these values has been checked against measurements.", "atoms_in_the_cell": {"Al": 4, "N": 13, "O": 35, "Si": 16, "Y": 11}, "shows_crystalline_order": false, "formation_energy_ev_per_atom": -2.731, "r2scan_gap_ev": 4.151, "hse06_gap_ev": 5.064, "relaxation": {"converged": true, "steps": 8, "energy_change_ev": -0.128, "largest_force_left_ev_per_angstrom": 0.019}, "structure_from_the_learned_potential": {"cubic_cell_side_angstrom": 10.064, "positions_angstrom": {"Al": [[6.408, 8.171, 4.945], [3.138, 3.822, 0.226], [6.352, 2.854, 9.552], [2.667, 6.738, 1.59]], "N": [[6.72, 8.863, 1.165], [5.701, 7.437, 3.273], [3.63, 8.086, 8.143], [2.877, 0.456, 7.104], [4.956, 7.156, 5.721], [1.571, 3.014, 6.672], [2.836, 6.88, 3.571], [8.261, 9.085, 3.833], [7.959, 7.53, 5.893], [4.811, 0.057, 9.541], [4.689, 4.855, 4.102], [1.485, 5.845, 6.205], [4.088, 7.748, 0.941]], "O": [[7.307, 5.07, 7.195], [2.438, 5.396, 0.471], [6.232, 7.29, 8.013], [9.619, 9.522, 0.068], [9.387, 4.113, 5.767], [0.488, 7.834, 4.458], [2.226, 1.354, 4.57], [4.872, 3.434, 0.126], [9.402, 2.896, 1.451], [4.269, 5.45, 7.792], [2.477, 8.354, 5.673], [0.836, 9.96, 2.2], [2.353, 9.675, 0.01], [7.16, 9.896, 8.471], [1.117, 4.1, 4.094], [0.26, 4.018, 8.972], [6.776, 1.389, 0.503], [8.173, 1.615, 3.711], [1.041, 8.43, 7.871], [5.196, 2.528, 3.014], [6.273, 9.978, 5.271], [2.796, 2.874, 1.686], [8.837, 7.047, 8.38], [1.187, 7.587, 0.953], [9.254, 5.5, 0.687], [2.469, 2.671, 9.154], [8.732, 6.318, 3.507], [6.899, 3.599, 4.843], [4.315, 9.755, 2.641], [6.175, 2.503, 7.808], [9.99, 1.614, 8.289], [6.964, 4.531, 2.406], [7.889, 3.616, 9.443], [4.135, 2.421, 5.907], [8.525, 0.837, 6.171]], "Si": [[0.978, 9.204, 0.759], [4.723, 6.948, 7.426], [1.125, 2.696, 8.314], [8.916, 7.636, 4.466], [6.44, 9.909, 9.913], [3.746, 8.817, 9.71], [7.838, 0.398, 4.763], [2.632, 1.762, 6.12], [0.933, 4.337, 5.728], [4.499, 6.536, 4.165], [5.219, 8.493, 2.012], [1.782, 6.962, 5.023], [9.226, 3.947, 0.236], [2.441, 8.921, 7.22], [5.961, 3.866, 3.517], [7.633, 6.653, 7.354]], "Y": [[2.32, 9.465, 3.689], [5.217, 0.613, 7.212], [3.08, 3.284, 3.697], [8.889, 3.87, 3.575], [4.375, 1.478, 1.285], [5.35, 4.229, 6.418], [7.585, 6.587, 1.714], [8.33, 2.942, 7.19], [0.765, 6.358, 8.985], [9.213, 9.539, 7.894], [8.64, 0.547, 1.874]]}}, "structure_relaxed_by_dft": {"cubic_cell_side_angstrom": 10.064, "positions_angstrom": {"Al": [[6.373, 8.164, 4.966], [3.163, 3.776, 0.235], [6.372, 2.838, 9.536], [2.67, 6.721, 1.588]], "N": [[6.709, 8.869, 1.188], [5.714, 7.424, 3.284], [3.629, 8.091, 8.151], [2.85, 0.446, 7.108], [4.95, 7.146, 5.737], [1.498, 2.979, 6.649], [2.834, 6.886, 3.574], [8.323, 9.134, 3.801], [7.938, 7.544, 5.868], [4.818, 0.052, 9.562], [4.676, 4.857, 4.118], [1.53, 5.817, 6.22], [4.085, 7.75, 0.95]], "O": [[7.285, 5.08, 7.212], [2.468, 5.343, 0.52], [6.241, 7.316, 8.01], [9.607, 9.474, 0.052], [9.37, 4.206, 5.769], [0.489, 7.823, 4.502], [2.219, 1.362, 4.568], [4.897, 3.39, 0.14], [9.418, 2.906, 1.444], [4.296, 5.46, 7.829], [2.5, 8.341, 5.678], [0.843, 9.908, 2.172], [2.336, 9.658, 10.051], [7.166, 9.894, 8.473], [1.101, 4.108, 4.097], [0.263, 4.045, 8.953], [6.802, 1.376, 0.497], [8.12, 1.643, 3.684], [1.026, 8.42, 7.845], [5.219, 2.542, 3.078], [6.293, 9.972, 5.279], [2.828, 2.777, 1.677], [8.846, 7.059, 8.329], [1.2, 7.554, 0.899], [9.221, 5.497, 0.663], [2.465, 2.69, 9.131], [8.725, 6.364, 3.472], [6.934, 3.659, 4.848], [4.305, 9.733, 2.695], [6.184, 2.5, 7.791], [9.974, 1.619, 8.336], [6.95, 4.548, 2.4], [7.91, 3.586, 9.42], [4.091, 2.431, 5.944], [8.544, 0.876, 6.147]], "Si": [[0.972, 9.171, 0.726], [4.729, 6.953, 7.448], [1.112, 2.701, 8.313], [8.911, 7.672, 4.454], [6.447, 9.893, 9.913], [3.743, 8.823, 9.715], [7.843, 0.415, 4.746], [2.602, 1.756, 6.128], [0.921, 4.338, 5.724], [4.493, 6.536, 4.176], [5.214, 8.485, 2.036], [1.792, 6.949, 5.037], [9.226, 3.944, 0.225], [2.437, 8.906, 7.226], [5.97, 3.897, 3.542], [7.62, 6.657, 7.328]], "Y": [[2.32, 9.475, 3.692], [5.195, 0.623, 7.217], [3.065, 3.291, 3.672], [8.889, 3.909, 3.581], [4.488, 1.469, 1.361], [5.329, 4.24, 6.437], [7.554, 6.592, 1.714], [8.342, 2.971, 7.16], [0.745, 6.367, 8.943], [9.195, 9.538, 7.856], [8.653, 0.551, 1.87]]}}, "run_times": ["a learned potential's quench at 7 K/ps in LAMMPS, 4 melts to a run, 4 runs (399 to 402 atoms): 4,253 to 4,578 s each on 4 vCPUs (AMD EPYC).", "a learned potential's quench of 6 small cells in LAMMPS (82 atoms): 251 s on 4 vCPUs (AMD EPYC).", "r²SCAN relaxation, 6 runs (77 to 82 atoms): 25 to 93 s each on 16 vCPUs (Intel Xeon).", "r²SCAN single point, 6 runs (77 to 82 atoms): 4 to 17 s each on 16 vCPUs (AMD EPYC, Intel Xeon).", "HSE06 single point, 6 runs (77 to 82 atoms): 14 to 51 s each on 16 vCPUs (AMD EPYC, Intel Xeon)."]}